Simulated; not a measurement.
{"film": "amorphous In–Zn oxide (In:Zn = 5:1)", "defect": "one Cl in place of an O", "series": "Cl atoms in place of O in amorphous In–Zn oxide (In:Zn = 5:1), from site to site", "method": "Plane-wave PAW DFT in our DFT code, at the one k-point (¼, ¼, ¼) and at the film's own fixed lattice. r²SCAN found the structures, with the middle of a smooth cutoff at 330 eV in the searches and then at 540 eV. HSE06, DD-PBE0 and HISS are single points at those structures, at 510 eV. DD-PBE0 has 1/ε∞ = 0.244 of exact exchange, by the film's calculated ε∞, and HISS is a double range-separated hybrid. An even number of electrons was relaxed without spin, and then tested for a lower magnetic state in r²SCAN, but not in the hybrids. \"HSE06, relaxed\" is no single point, but has each structure converged again in HSE06. At each charge DFT relaxed starting structures about the site. Where a first round of those gave a form of the wanted sort, with an even number of electrons, a learned potential proposed more. The lowest form of that sort was taken, which needn't be the lowest in the cell. Where hops were searched, it then settled, step by step, into any lower minimum that it reaches with its charge kept, either over less than 0.2 eV or, if that minimum is no hop away, by a way no higher than its lowest hop. The film wasn't annealed about it. At +1 it's the ion Cl⁻ at the chosen O's site, or within 2.5 Å of it. At −1, r²SCAN searched for a form that traps two further electrons on metals, of which one lies within 4.2 Å of that site or of the ion. Where there is none, or the level (+1/−1) lies over the conduction edge, it's a shallow donor as far as this search shows, and any such trap is at most metastable. Its starts had the ion at or beside its site, so that form and level are for an ion that has had no time to diffuse away. Parting into a neutral vacancy and a distant ion is often lower, and is estimated apart, where both were calculated. That adds the vacancy's formation energy to that of the added ion that is its cell's lowest in r²SCAN, with no interaction or barrier. Charge 0 wasn't searched, since all three traps of one electron that we tested gave it to the band in a larger cell. A hop moves the defect by over 1.5 Å, or changes which anions are bonded to each other. It keeps its charge all the way, and in r²SCAN has a barrier back of at least 0.15 eV. Ways on which the charge leaves for a band weren't aimed at, and don't count. A move of under 2.5 Å counts only if the ion both loses a metal and gains one. Changing places with an O was hardly searched. A hop may only cross the void that it's in, and leaving that can take several times as much, so the lowest doesn't show how mobile it is. Its hops were aimed at places between the film's atoms. Most leave its own site vacant, though an O may move in. Those by way of a second vacancy, which may be far lower, weren't searched. A hop's barrier is r²SCAN's highest saddle over the start, with no zero-point energy or correction for images. Where it has several, those within 0.1 eV of that one were tested too, and some lower ones, as where its prefactor is large. Its rate adds the waiting time over any of them that lengthens the wait by a quarter or more in some method. An untested one may still be the slowest. A rate is along that one way, and counts no time in any minimum but the start. A hop's end may fall further. A single hop may be undone, so these aren't the activation energies of diffusion. Climbing-image nudged elastic bands (NEBs) ran towards the likeliest neighbouring minima. A saddle was sought at each hump, and any that converged was relaxed down both sides, until saddles, or NEBs with no hump, joined the two ends, or a few rounds had run. The lowest hops found are given, with each sort of end in turn. Rates are from harmonic transition-state theory with quantum modes and no thermal expansion, times Skodje and Truhlar's tunnelling factor for a parabolic barrier. A prefactor is one saddle's rate divided by exp(−barrier/kT), so it includes the zero-point energy, which the barrier leaves out. Every method's rate has r²SCAN's prefactor, in which any other mode within 15 cm⁻¹ of zero counts as 15. The modes are the whole cell's, at the lower cutoff. Structures and charges are r²SCAN's. A way that was still unjoined after a few rounds of NEBs was dropped, unless those put it under every joined hop, in which case more were run. In, Ga and Zn count as bonded to O, F or N within 2.65, 2.35 and 2.5 Å, and to Cl within 0.35 more. Two anions are bonded within 2.1 Å, or 2.3 with Cl. A metal's count of O leaves out an added O₂. Its bond to O is broken or made if it passes that length by 0.15 Å on both sides.", "film's_making": "The film is modelled by 7 cubic, periodic and stoichiometric cells of 174 atoms, with no surface and no hydrogen of their own. A learned potential cooled each from a melt, at 30 K/ps from 1,900 to 700 K, at no pressure. Most compositions were cooled more slowly, but those like this one then tend to crystallise. 1 more of this film's cells was dropped for beginning to crystallise. r²SCAN relaxed the cells to zero pressure, though a cube keeps a shear stress of about 1 GPa, and aged them: it put a vacancy (neutral, and +2) or a proton at each O, or a hydride beside each metal atom, relaxed, undid that and relaxed again, and kept any form that was over 0.04 eV lower with no O–O or metal–metal bond. A wider search can still find lower ones. A sputtered or ALD film isn't made so, and its structure may differ.", "known_errors": "At 14 sites of seven such defects in two compositions, r²SCAN's search was repeated with about twice the starts and paths. Two, of F and Cl in an O's place, found lower starts and hadn't ended. Of the others' 14 lowest barriers, eight stayed within 0.05 eV, and six fell, by 3 to 23%, so a lower hop is often missed. Converged again in cells four times as large, in r²SCAN at the lower cutoff, 13 barriers moved by 0.06 eV (root mean square; 4% of their mean), and one of them by about 20%. Another, which moves 26 atoms, didn't converge there. At the same structures, 94 r²SCAN barriers, none of them O₂'s, differed in VASP by 0.05 eV (root mean square; 4% of their mean), and the oxide ion's by 9%. Against the RPA at the same structures, 131 barriers of F, Cl, N₂ and the oxide ion differed by 8% in r²SCAN, 4% in HSE06, 5% in DD-PBE0 and 14% in HISS (root mean squares, over their mean of 1.3 eV). These defects' prefactors weren't tested, and nor was the harmonic approximation.", "lab_check": "We know of no measured barrier or rate that is surely this defect's, so these values are unchecked.", "cell": {"atoms": "In60 Zn12 O102", "side_Å": 13.24, "film's_density_g/cm³": 6.63}, "site": "cell 5, site 113 (In3), an O that was chosen at random, apart from its cell's others, though its defect then led to a lower form of the cell", "charges": [{"charge": "+1", "start": {"it_is": "a chloride ion", "its_anions": [{"atom": "Cl", "its_metals_(and_how_many_O_each_has)": "In at 2.72 Å (4 O), Zn at 2.76 Å (4 O), In at 2.90 Å (5 O)", "Bader_charge_e": -0.71}]}, "search": "36 relaxations at neighbouring places, 24 NEBs and 18 saddles, some of which may be the same", "hops": [{"hop": "Cl moves to another place", "its_move_Å": 4.55, "its_metals": {"kept": "In", "lost": "InZn", "gained": "InZn"}, "from_its_site_at_the_start_and_the_end_Å": [2.0, 2.6], "an_O_ends_within_1_Å_of_where_it_was": false, "saddles_on_the_way": 2, "film's_change": {"furthest_move": "Cl by 4.55 Å", "move_over_0.5_Å": "1 Cl, 13 O, 8 In and 3 Zn", "bonds_broken": "11 In–O and 2 Zn–O", "bonds_made": "10 In–O"}, "saddle": {"its_unstable_mode_moves_most": "Cl", "its_anions": [{"atom": "Cl", "its_metals_(and_how_many_O_each_has)": "In at 2.40 Å (4 O), In at 2.46 Å (5 O), In at 2.73 Å (4 O)", "Bader_charge_e": -0.63}], "atoms_within_3.5_Å_of_the_moving_Cl_xyz": "Cl 0.00 0.00 0.00; In 0.47 0.82 2.20; In 0.29 -2.19 -1.08; O -0.12 2.48 0.92; In -1.86 1.97 -0.28; O -1.73 -1.64 -1.64; O -0.10 -2.82 0.85; O 0.90 1.97 -2.06; O 0.82 -0.96 -2.85; O -2.07 1.38 -2.25; Zn -1.41 -2.28 2.02; O 2.48 -2.33 -0.79", "imaginary_wavenumber_cm⁻¹": 71}, "end": {"it_is": "a chloride ion", "its_anions": [{"atom": "Cl", "its_metals_(and_how_many_O_each_has)": "Zn at 2.32 Å (3 O), In at 2.63 Å (4 O), In at 2.66 Å (4 O)", "Bader_charge_e": -0.66}]}, "end_over_the_start_eV": {"r²SCAN": 1.65, "HSE06": 1.59, "DD-PBE0": 1.59, "HISS": 1.37, "HSE06, relaxed": 1.58}, "barrier_eV": {"r²SCAN": 2.27, "HSE06": 2.08, "DD-PBE0": 2.09, "HISS": 1.73, "HSE06, relaxed": 2.09}, "barrier's_range_across_methods": {"eV": 0.53, "percent_of_their_mean": 26}, "zero-point_change_eV": 0.09, "rates": {"100 °C": {"prefactor_THz": 0.2, "log10_of_the_rate_per_second": {"r²SCAN": -19.3, "HSE06": -16.8, "DD-PBE0": -17.0, "HISS": -12.1, "HSE06, relaxed": -16.9}, "range_in_decades": 7.2}, "250 °C": {"prefactor_THz": 0.31, "log10_of_the_rate_per_second": {"r²SCAN": -10.3, "HSE06": -8.6, "DD-PBE0": -8.7, "HISS": -5.2, "HSE06, relaxed": -8.6}, "range_in_decades": 5.1}, "400 °C": {"prefactor_THz": 0.38, "log10_of_the_rate_per_second": {"r²SCAN": -5.4, "HSE06": -4.0, "DD-PBE0": -4.1, "HISS": -1.4, "HSE06, relaxed": -4.0}, "range_in_decades": 4.0}}, "notes": ["Much of the cell rearranges on the way, so its barrier and prefactor may depend strongly on the cell's size."]}], "barriers_of_the_other_hops_that_were_found,_in_r²SCAN_at_the_lower_cutoff_eV": [2.61, 3.47, 3.53], "notes": ["While its hops were searched, it settled 0.68 eV under the first search's lowest form, in r²SCAN, and they start from there."]}], "note_on_the_runs": "A run of rough relaxations has up to four, with the time of all and the steps of the longest.", "run_times": ["rough r²SCAN relaxations of a search, in our DFT code, 10 runs (174 atoms): 390 to 2,207 s each on 4 vCPUs (AMD EPYC, Intel Xeon).", "rough r²SCAN bands, with their saddles and descents, in our DFT code, 24 runs (174 atoms): 188 to 6,792 s each on 4 vCPUs (AMD EPYC, Intel Xeon).", "r²SCAN saddle search and single point, in our DFT code (174 atoms): 264 s on 8 vCPUs (AMD EPYC).", "single points in HSE06, DD-PBE0, HISS, with the search for lower states, in our DFT code, 2 runs (174 atoms): 45 to 47 s each on one H100.", "HSE06 saddle search and single point, in our DFT code (174 atoms): 30 s on one H100.", "r²SCAN relaxation and single point, in our DFT code (174 atoms): 214 s on 8 vCPUs (AMD EPYC).", "HSE06 relaxation and single point, in our DFT code (174 atoms): 26 s on one H100.", "the whole cell's rough r²SCAN force constants, by finite differences, in our DFT code, 2 runs (174 atoms): 212 to 229 s each on one H100."]}